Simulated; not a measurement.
{"formula": "Ta2NbO6", "space_group": "P4_2/mnm", "property": "effective masses", "method": {"name": "r²SCAN without spin–orbit coupling or phonons, as the bare bands' conductivity masses, averaged over each edge's carriers at 300 K", "program": "The DFT code and BoltzTraP2 26.3.1", "known_error": "We have no test on magnets, whose masses depend strongly on the functional."}, "notes": ["A carrier's mass is the harmonic mean over directions.", "The distance to the next band is the least at one k-point, among the states within 0.1 eV of the edge.", "The masses are averaged over magnetic domains.", "Spin–orbit coupling on its heavy atoms can change the masses markedly.", "The moments are held in their order, which a real crystal may have lost at 300 K. Another order, even of nearly the same energy, can halve or double a heavy mass.", "The remaining notes are on the crystal's structure and ground state.", "r²SCAN can choose the wrong magnetic order, or give one to a crystal that really has none."], "caution": "Some of these results are doubtful; see the notes after them.", "structure": {"cell": {"a": 4.956, "c": 8.684}, "sites": [["Ta", "4e", 0, 0, 0.3201], ["Nb", "2a", 0, 0, 0], ["O", "4f", 0.3062, 0.3062, 0], ["O", "8j", 0.2822, 0.2822, 0.3296]], "relaxed_in": "r²SCAN", "starting_structure": "a guess, made by putting other elements into another crystal's structure, and relaxing or resizing it with learned potentials"}, "values": {"electron_mass_mₑ": 1.4, "electron_masses_by_direction_mₑ": {"in the ab plane": 1.2, "along c": 2.0}, "electron_density_of_states_mass_mₑ": 3.5, "effective_density_of_conduction_states_at_300_K_per_cm3": 1.6e+20, "distance_to_the_next_conduction_band_of_its_spin_eV": 0.0, "hole_mass_mₑ": 2.1, "hole_masses_by_direction_mₑ": {"in the ab plane": 1.7, "along c": 4.2}, "hole_density_of_states_mass_mₑ": 4.1, "effective_density_of_valence_states_at_300_K_per_cm3": 2.1e+20, "distance_to_the_next_valence_band_of_its_spin_eV": 0.0}, "ground_state": {"method": "r²SCAN", "program": "dft", "energy_above_hull_meV_per_atom": 67, "magnetic_order": "antiferromagnetic"}, "notes_on_the_results": {"notes": ["Two bands of one spin meet at the conduction bottom.", "HSE06 puts a band edge in another valley, so the masses may differ from these.", "The gap of these bands, 0.38 eV, is well under HSE06's, 1.08, but HSE06 can overstate the gaps of such compounds, so either may be the nearer.", "The real crystal may be a metal, without these band edges.", "The magnetic cell is twice as large as the crystal's primitive cell. That folds the bands, so the next band can be the same one, brought from another wavevector.", "The remaining notes are on the crystal's structure and ground state.", "Without a U, the gap in r²SCAN of a compound with moments on an open d shell can be several times too narrow."]}, "run_times": {"this_property": ["r²SCAN single point with band energies, 7 runs (36 atoms, 216 k-points, spin-polarised): from 1.9 min (bands at 2 k-points) to 10 min (bands at 320 k-points) on 16 vCPUs (AMD EPYC), summing to 34 min.", "BoltzTraP2, band interpolation and Boltzmann transport (36 atoms, 20 bands, 635 irreducible k-points): 26 s on 4 vCPUs (AMD EPYC).", "Together these used 9.2 vCPU-hours."]}}